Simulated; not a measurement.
{"material": "Fm-3m PbSe(110) on I4₁/a NbO₂(100)", "family": "junctions of semiconductors and insulators", "design": {"substrate": "NbO2", "film": "PbSe", "fit": 1}, "method": "One abrupt interface between two stoichiometric slabs in vacuum, at 0 K, with the film strained to the substrate. Indices are on the axes of each space group's standard setting. Each crystal was relaxed beforehand in r²SCAN+rVV10 in VASP. The learned potential PET-MAD ranked its faces and endings, and with D3 chose the arrangement, and but for magnetic metals and some other magnets set the film's thinning and inner displacements and each slab's far face, which DFT holds as they are. r²SCAN+rVV10 in our DFT code (PAW, 480 eV, dipole correction) relaxed up to 6 Å on each side of the interface, and the same atoms of each slab alone, for up to three pairs of endings. The values are those of the pair with the highest work of separation less the cost of its two cuts, which is the potential's less what the bare slabs gain in DFT. Band edges are those of the unstrained bulk crystals in HSE06, plus any spin–orbit shift, lined up by the atoms' potentials in each slab's middle, and followed to the interface along any field there. The spin–orbit shifts of PbSe are HSE06's own, on that build. They're how far the whole zone's edges move, against the mean potential, when the coupling is turned on. The spin–orbit shifts of NbO₂ are from r²SCAN in VASP.", "check_against_measurements": {"summary": "The valence offsets were compared with published measurements on 103 pairs, whatever face was measured, and the conduction offsets on 40, many of them derived from measured gaps. They were 0.91 and 0.93 eV off (root mean square). Half of the valence offsets were within 0.38 eV, but 19 missed by over 1 eV, and the worst by 3.9 eV. Sorted afterwards, those with a face that is said to be made neutral by a partly filled plane, or with a warning of a field, did no better than predicting no change, and those with a gap of over 6 eV were about 1.2 eV off. The work and the dipole are unchecked. About a fifth of the library was added after this comparison: most of its magnets, ordered alloys and semimetals, every crystal of over 24 atoms, and those with Pr, Nd or a noble gas.", "properties": {"valence offset": {"bar": "missed, with a mean error in a change of 0.92 eV, against a bar of 0.35 and 1.76 for predicting no change", "least_change_taken_as_resolved": "0.95 eV"}, "conduction offset": {"bar": "missed, with a mean error in a change of 0.70 eV, against a bar of 0.35 and 1.42 for predicting no change", "least_change_taken_as_resolved": "0.95 eV"}}}, "known_limit": "Our DFT code often warns that a k-mesh, which is shifted off Γ, lacks the crystal's symmetry. For 107 bulk crystals with that warning, the HSE06 gaps were within 0.1 eV of VASP's. Its effect on the slabs is untested.", "warnings": ["Only those faces of NbO₂ that have small cells were tried, so it may have one of lower energy.", "Nothing tests how far the two crystals would react in time, or whether this interface could be grown. Other faces, endings or oxygen contents can give very different values."], "caution": "Some of these results are doubtful; see the notes after them.", "substrate": {"formula": "NbO2", "space_group": "I4_1/a", "lattice_lengths_A": [13.685, 13.685, 5.986], "face": "(100)", "cells_in_the_ending": 1, "outer_planes_before_relaxing": "O₄, Nb₈O₈ at 1.5 Å, O₄ at 3.0 Å", "on_the_relaxed_bare_face": "each element's outermost atom lies at a depth of 0.0 Å for O and 1.1 Å for Nb", "hse06_gap_eV": 1.51, "r2scan_rvv10_gap_without_spin_orbit_coupling_eV": 0.72, "spin_orbit_coupling_included": true, "bare_ionisation_energy_eV": 4.89, "bare_electron_affinity_eV": 3.38}, "film": {"formula": "PbSe", "space_group": "Fm-3m", "lattice_lengths_A": [6.145, 6.145, 6.145], "face": "(110)", "cells_in_the_ending": 1, "outer_planes_before_relaxing": "PbSe, PbSe at 2.2 Å", "on_the_relaxed_bare_face": "each element's outermost atom lies at a depth of 0.0 Å for Se and 0.1 Å for Pb", "note": "The lattice lengths are the unstrained crystal's, and the bare levels the strained film's.", "hse06_gap_eV": 0.15, "r2scan_rvv10_gap_without_spin_orbit_coupling_eV": 0.57, "spin_orbit_coupling_included": true, "bare_ionisation_energy_eV": 4.64, "bare_electron_affinity_eV": 4.48}, "fit": "3 cells of PbSe(110) on 1 of NbO₂(100), with [001] along [001], in 81.9 Å² and 258 atoms; the film is strained by +5.0% and −2.6% in the plane and −2.9% along its normal", "values": {"valence_offset_eV": 0.14, "conduction_offset_eV": -1.21, "work_of_separation_J_per_m2": 0.67, "shortest_distance_across_A": 2.4, "interface_dipole_eV": -0.11, "alignment": "between types I and II, as the two valence edges are nearly level"}, "standard_errors": {}, "definitions": {"valence_offset_eV": "The film's valence edge less the substrate's.", "conduction_offset_eV": "The film's conduction edge less the substrate's.", "work_of_separation_J_per_m2": "The energy to part the interface into two relaxed slabs, with the film still strained.", "shortest_distance_across_A": "The shortest distance between an atom of the substrate and one of the film.", "interface_dipole_eV": "How far joining raises the film's levels against the substrate's, from where a common vacuum level puts them."}, "search": ["the learned potential PET-MAD, with D3's dispersion, relaxed 32 placings of 2 pairs of endings, and has a work of separation of 0.63 J/m² for this one", "NbO₂ ends, before relaxing and in one cell of its face, in O₄, Nb₈O₈ at 1.5 Å, O₄ at 3.0 Å", "PbSe ends, before relaxing and in one cell of its face, in PbSe, PbSe at 2.2 Å"], "other_endings": ["in the same DFT with NbO₂ ending in another arrangement of the same planes, which ranks 0.04 J/m² behind: valence offset +0.13 eV, conduction offset −1.23 eV, dipole −0.13 eV and work of separation 0.67 J/m², with a bare ionisation energy of 4.90 eV for NbO₂ and Pb–O nearest across (its joined cell's furthest atom, of Se, moved 2.07 Å; less sure, for a field in a slab, next to no gap in the joined cell, states deep in a bare slab's gap and a rearranged joined cell)"], "bonding": "shortest distance across 2.40 Å (Pb–O, the film's atom first); contacts within 1.17 times their covalent radii and 0.7 Å of both atoms' shortest: Pb–O 1.2 per nm² at 2.40 Å, Se–Nb 2.4 per nm² at 2.62–2.77 Å, Pb–Nb 1.2 per nm² at 3.59 Å", "structure": {"cell_A": [[5.986, 0.0, 0.0], [0.0, 13.685, 0.0], [0.0, 0.0, 64.0]], "symbols": "O O O O Nb Nb O O Nb Nb O O Nb Nb O O O O Nb Nb O O O O O O O O Nb Nb O O O O Nb Nb O O Nb Nb O O Nb Nb O O O O O O O O Nb Nb O O Nb Nb O O Nb Nb O O O O Nb Nb O O O O O O O O Nb Nb O O O O Nb Nb O O Nb Nb O O Nb Nb O O O O O O O O Nb Nb Nb Nb O O O O Nb Nb O O O O Nb Nb O O O O O O O O Nb Nb O O O O Nb Nb O O Nb Nb O O Nb Nb O O O O O O O O Nb Nb O O Nb Nb O O Nb Nb O O O O Nb Nb O O O O O O O O Nb Nb O O O O Nb Nb O O Nb Nb O O Nb Nb O O O O Pb Se Pb Se Pb Se Pb Se Pb Se Pb Se Pb Se Pb Se Pb Se Pb Se Pb Se Pb Se Pb Se Pb Se Pb Se Pb Se Pb Se Pb Se Pb Se Pb Se Pb Se Pb Se Pb Se Pb Se Pb Se Pb Se Pb Se Pb Se Pb Se Pb Se Pb Se Pb Se Pb Se", "substrate_atoms": 192, "positions_from_the_learned_potential_A": [[5.25, 8.52, 7.19], [5.23, 1.68, 7.19], [2.24, 8.53, 7.22], [2.25, 1.69, 7.22], [5.43, 11.94, 8.7], [5.05, 5.1, 8.71], [3.69, 13.24, 8.36], [0.79, 6.4, 8.36], [0.74, 8.35, 8.4], [3.75, 1.51, 8.41], [0.77, 3.79, 8.4], [3.71, 10.64, 8.4], [3.75, 8.68, 8.35], [0.73, 1.84, 8.35], [3.69, 3.66, 8.31], [0.8, 10.5, 8.31], [0.8, 13.36, 8.26], [3.69, 6.52, 8.26], [2.39, 5.1, 8.88], [2.1, 11.94, 8.88], [2.24, 8.53, 9.82], [2.24, 1.68, 9.82], [5.23, 8.52, 9.81], [5.24, 1.67, 9.81], [4.97, 12.09, 10.49], [5.51, 5.25, 10.5], [2.31, 12.0, 10.7], [2.18, 5.16, 10.7], [2.05, 1.79, 11.86], [2.44, 8.63, 11.86], [3.7, 7.06, 11.89], [0.79, 0.22, 11.88], [0.73, 3.3, 11.91], [3.75, 10.14, 11.91], [0.54, 11.92, 11.91], [3.94, 5.08, 11.91], [3.75, 3.12, 11.84], [0.73, 9.96, 11.84], [3.86, 12.21, 12.1], [0.64, 5.37, 12.11], [0.78, 7.3, 11.92], [3.7, 0.45, 11.91], [5.1, 8.6, 12.08], [5.37, 1.76, 12.08], [2.25, 11.97, 13.34], [2.24, 5.13, 13.34], [5.19, 11.98, 13.5], [5.29, 5.13, 13.5], [2.3, 1.71, 13.85], [2.19, 8.55, 13.85], [5.23, 1.71, 14.01], [5.25, 8.56, 14.01], [2.42, 5.13, 15.25], [2.07, 11.97, 15.25], [0.73, 6.49, 15.38], [3.76, 13.33, 15.38], [3.59, 1.56, 15.38], [0.9, 8.4, 15.38], [3.75, 10.6, 15.38], [0.74, 3.75, 15.38], [0.93, 1.84, 15.38], [3.56, 8.68, 15.38], [0.7, 10.44, 15.39], [3.79, 3.6, 15.39], [3.81, 6.67, 15.39], [0.68, 13.52, 15.39], [5.39, 11.97, 15.53], [5.08, 5.13, 15.53], [5.22, 1.72, 16.74], [5.25, 8.56, 16.74], [2.31, 1.71, 16.93], [2.18, 8.55, 16.93], [2.18, 5.14, 17.26], [2.31, 11.98, 17.26], [5.25, 5.13, 17.45], [5.22, 11.97, 17.45], [5.08, 8.56, 18.66], [5.39, 1.72, 18.66], [0.68, 0.17, 18.8], [3.81, 7.01, 18.8], [3.79, 10.09, 18.81], [0.7, 3.25, 18.81], [3.56, 5.0, 18.81], [0.93, 11.84, 18.81], [0.74, 9.93, 18.81], [3.75, 3.09, 18.81], [0.9, 5.28, 18.81], [3.59, 12.12, 18.81], [3.76, 0.36, 18.81], [0.73, 7.2, 18.81], [2.07, 1.71, 18.94], [2.42, 8.55, 18.94], [5.25, 5.13, 20.19], [5.23, 11.97, 20.19], [2.19, 5.13, 20.34], [2.3, 11.98, 20.34], [5.29, 8.55, 20.69], [5.19, 1.71, 20.69], [2.24, 8.56, 20.85], [2.25, 1.71, 20.85], [5.42, 11.97, 22.1], [5.06, 5.13, 22.1], [0.59, 8.4, 22.22], [3.89, 1.56, 22.22], [3.73, 13.33, 22.22], [0.76, 6.49, 22.22], [0.76, 3.75, 22.22], [3.73, 10.6, 22.22], [3.92, 8.68, 22.23], [0.57, 1.84, 22.23], [3.69, 3.6, 22.23], [0.8, 10.44, 22.23], [0.81, 13.52, 22.23], [3.68, 6.67, 22.23], [2.4, 5.13, 22.38], [2.09, 11.97, 22.38], [2.23, 8.56, 23.58], [2.26, 1.72, 23.58], [5.3, 8.55, 23.77], [5.17, 1.71, 23.77], [5.17, 11.98, 24.11], [5.3, 5.14, 24.11], [2.26, 11.97, 24.3], [2.23, 5.13, 24.3], [2.09, 1.72, 25.5], [2.4, 8.56, 25.5], [3.68, 7.01, 25.64], [0.81, 0.17, 25.64], [0.8, 3.25, 25.65], [3.69, 10.09, 25.65], [0.57, 11.84, 25.65], [3.92, 5.0, 25.65], [3.73, 3.09, 25.65], [0.76, 9.93, 25.65], [3.89, 12.12, 25.65], [0.59, 5.28, 25.65], [0.76, 7.2, 25.66], [3.73, 0.36, 25.66], [5.06, 8.55, 25.78], [5.42, 1.71, 25.78], [2.25, 11.97, 27.03], [2.24, 5.13, 27.03], [5.19, 11.98, 27.18], [5.29, 5.13, 27.18], [2.3, 1.71, 27.53], [2.19, 8.55, 27.53], [5.23, 1.71, 27.69], [5.25, 8.56, 27.69], [2.38, 5.12, 28.94], [2.09, 11.95, 29.0], [0.73, 6.46, 29.16], [3.75, 13.31, 29.07], [3.6, 1.55, 29.03], [0.92, 8.41, 29.05], [3.75, 10.59, 29.08], [0.74, 3.77, 29.17], [0.94, 1.82, 29.04], [3.54, 8.67, 29.04], [0.69, 10.39, 29.13], [3.76, 3.59, 29.12], [3.77, 6.67, 29.07], [0.7, 13.53, 29.1], [5.41, 11.96, 29.17], [5.04, 5.12, 29.16], [5.21, 1.71, 30.43], [5.2, 8.51, 30.4], [2.32, 1.72, 30.58], [2.22, 8.51, 30.65], [2.34, 5.21, 31.16], [2.42, 11.96, 31.08], [5.17, 5.22, 31.18], [5.03, 11.98, 31.13], [5.1, 8.56, 32.23], [5.42, 1.72, 32.29], [0.74, 0.16, 32.22], [3.82, 7.06, 32.7], [3.82, 10.07, 32.66], [0.7, 3.31, 32.21], [3.78, 5.0, 32.72], [0.77, 11.83, 32.13], [0.71, 9.86, 32.51], [3.76, 3.02, 32.71], [0.83, 5.29, 32.41], [3.73, 12.16, 32.74], [3.73, 0.46, 32.7], [0.7, 7.27, 32.66], [2.04, 1.73, 32.48], [2.46, 8.57, 32.58], [5.33, 5.05, 33.83], [5.36, 12.03, 33.69], [2.21, 5.11, 33.77], [2.09, 11.94, 33.61], [5.72, 8.34, 56.75], [2.74, 8.34, 56.81], [2.73, 10.62, 54.95], [5.73, 10.62, 54.9], [5.72, 8.34, 52.58], [2.74, 8.33, 52.59], [2.73, 10.61, 50.57], [5.73, 10.61, 50.57], [5.73, 8.33, 48.46], [2.73, 8.33, 48.46], [2.73, 10.61, 46.35], [5.73, 10.61, 46.35], [5.73, 8.33, 44.24], [2.73, 8.33, 44.24], [2.73, 10.61, 42.13], [5.73, 10.61, 42.13], [5.73, 8.36, 40.05], [2.73, 8.2, 39.89], [2.85, 10.6, 37.57], [5.76, 10.25, 37.72], [5.78, 8.26, 35.69], [2.56, 8.53, 35.39], [5.72, 12.9, 56.75], [2.74, 12.9, 56.81], [2.73, 1.49, 54.95], [5.73, 1.49, 54.9], [5.72, 12.9, 52.58], [2.74, 12.9, 52.59], [2.73, 1.49, 50.57], [5.73, 1.49, 50.57], [5.73, 12.89, 48.46], [2.73, 12.89, 48.46], [2.73, 1.49, 46.35], [5.73, 1.49, 46.35], [5.73, 12.89, 44.24], [2.73, 12.89, 44.24], [2.73, 1.49, 42.13], [5.73, 1.49, 42.13], [5.7, 12.98, 40.07], [2.71, 12.93, 40.05], [2.78, 1.33, 38.0], [5.72, 1.55, 38.14], [0.1, 12.87, 35.84], [3.24, 13.01, 36.13], [5.72, 3.78, 56.75], [2.74, 3.78, 56.81], [2.73, 6.05, 54.95], [5.73, 6.06, 54.9], [5.72, 3.77, 52.58], [2.74, 3.77, 52.59], [2.73, 6.05, 50.57], [5.73, 6.05, 50.57], [5.73, 3.77, 48.46], [2.73, 3.77, 48.46], [2.73, 6.05, 46.35], [5.73, 6.05, 46.35], [5.73, 3.77, 44.24], [2.73, 3.77, 44.24], [2.73, 6.05, 42.13], [5.73, 6.05, 42.13], [5.76, 3.79, 40.06], [2.76, 3.98, 39.94], [2.72, 6.19, 37.87], [5.79, 5.99, 37.54], [4.98, 3.59, 35.91], [0.87, 1.86, 34.87]], "relaxed_positions_A": [[5.25, 8.52, 7.19], [5.23, 1.68, 7.19], [2.24, 8.53, 7.22], [2.25, 1.69, 7.22], [5.43, 11.94, 8.7], [5.05, 5.1, 8.71], [3.69, 13.24, 8.36], [0.79, 6.4, 8.36], [0.74, 8.35, 8.4], [3.75, 1.51, 8.41], [0.77, 3.79, 8.4], [3.71, 10.64, 8.4], [3.75, 8.68, 8.35], [0.73, 1.84, 8.35], [3.69, 3.66, 8.31], [0.8, 10.5, 8.31], [0.8, 13.36, 8.26], [3.69, 6.52, 8.26], [2.39, 5.1, 8.88], [2.1, 11.94, 8.88], [2.24, 8.53, 9.82], [2.24, 1.68, 9.82], [5.23, 8.52, 9.81], [5.24, 1.67, 9.81], [4.97, 12.09, 10.49], [5.51, 5.25, 10.5], [2.31, 12.0, 10.7], [2.18, 5.16, 10.7], [2.05, 1.79, 11.86], [2.44, 8.63, 11.86], [3.7, 7.06, 11.89], [0.79, 0.22, 11.88], [0.73, 3.3, 11.91], [3.75, 10.14, 11.91], [0.54, 11.92, 11.91], [3.94, 5.08, 11.91], [3.75, 3.12, 11.84], [0.73, 9.96, 11.84], [3.86, 12.21, 12.1], [0.64, 5.37, 12.11], [0.78, 7.3, 11.92], [3.7, 0.45, 11.91], [5.1, 8.6, 12.08], [5.37, 1.76, 12.08], [2.25, 11.97, 13.34], [2.24, 5.13, 13.34], [5.19, 11.98, 13.5], [5.29, 5.13, 13.5], [2.3, 1.71, 13.85], [2.19, 8.55, 13.85], [5.23, 1.71, 14.01], [5.25, 8.56, 14.01], [2.42, 5.13, 15.25], [2.07, 11.97, 15.25], [0.73, 6.49, 15.38], [3.76, 13.33, 15.38], [3.59, 1.56, 15.38], [0.9, 8.4, 15.38], [3.75, 10.6, 15.38], [0.74, 3.75, 15.38], [0.93, 1.84, 15.38], [3.56, 8.68, 15.38], [0.7, 10.44, 15.39], [3.79, 3.6, 15.39], [3.81, 6.67, 15.39], [0.68, 13.52, 15.39], [5.39, 11.97, 15.53], [5.08, 5.13, 15.53], [5.22, 1.72, 16.74], [5.25, 8.56, 16.74], [2.31, 1.71, 16.93], [2.18, 8.55, 16.93], [2.18, 5.14, 17.26], [2.31, 11.98, 17.26], [5.25, 5.13, 17.45], [5.22, 11.97, 17.45], [5.08, 8.56, 18.66], [5.39, 1.72, 18.66], [0.68, 0.17, 18.8], [3.81, 7.01, 18.8], [3.79, 10.09, 18.81], [0.7, 3.25, 18.81], [3.56, 5.0, 18.81], [0.93, 11.84, 18.81], [0.74, 9.93, 18.81], [3.75, 3.09, 18.81], [0.9, 5.28, 18.81], [3.59, 12.12, 18.81], [3.76, 0.36, 18.81], [0.73, 7.2, 18.81], [2.07, 1.71, 18.94], [2.42, 8.55, 18.94], [5.25, 5.13, 20.19], [5.23, 11.97, 20.19], [2.19, 5.13, 20.34], [2.3, 11.98, 20.34], [5.29, 8.55, 20.69], [5.19, 1.71, 20.69], [2.24, 8.56, 20.85], [2.25, 1.71, 20.85], [5.42, 11.97, 22.1], [5.06, 5.13, 22.1], [0.59, 8.4, 22.22], [3.89, 1.56, 22.22], [3.73, 13.33, 22.22], [0.76, 6.49, 22.22], [0.76, 3.75, 22.22], [3.73, 10.6, 22.22], [3.92, 8.68, 22.23], [0.57, 1.84, 22.23], [3.69, 3.6, 22.23], [0.8, 10.44, 22.23], [0.81, 13.52, 22.23], [3.68, 6.67, 22.23], [2.4, 5.13, 22.38], [2.09, 11.97, 22.38], [2.23, 8.56, 23.58], [2.26, 1.72, 23.58], [5.3, 8.55, 23.77], [5.17, 1.71, 23.77], [5.17, 11.98, 24.11], [5.3, 5.14, 24.11], [2.26, 11.97, 24.3], [2.23, 5.13, 24.3], [2.09, 1.72, 25.5], [2.4, 8.56, 25.5], [3.68, 7.01, 25.64], [0.81, 0.17, 25.64], [0.8, 3.25, 25.65], [3.69, 10.09, 25.65], [0.57, 11.84, 25.65], [3.92, 5.0, 25.65], [3.73, 3.09, 25.65], [0.76, 9.93, 25.65], [3.89, 12.12, 25.65], [0.59, 5.28, 25.65], [0.76, 7.2, 25.66], [3.73, 0.36, 25.66], [5.06, 8.55, 25.78], [5.42, 1.71, 25.78], [2.25, 11.97, 27.03], [2.24, 5.13, 27.03], [5.19, 11.98, 27.18], [5.29, 5.13, 27.18], [2.3, 1.71, 27.53], [2.19, 8.55, 27.53], [5.23, 1.71, 27.69], [5.25, 8.56, 27.69], [2.36, 5.14, 28.95], [2.07, 11.97, 29.05], [0.72, 6.47, 29.12], [3.76, 13.36, 29.09], [3.58, 1.56, 29.05], [0.92, 8.45, 29.06], [3.77, 10.59, 29.09], [0.72, 3.8, 29.13], [0.93, 1.83, 29.03], [3.55, 8.71, 29.03], [0.66, 10.37, 29.1], [3.77, 3.62, 29.12], [3.77, 6.66, 29.07], [0.7, 13.57, 29.09], [5.43, 11.98, 29.2], [5.06, 5.14, 29.17], [5.24, 1.73, 30.42], [5.19, 8.51, 30.4], [2.27, 1.8, 30.58], [2.25, 8.49, 30.63], [2.35, 5.19, 31.14], [2.45, 11.97, 31.11], [5.23, 5.22, 31.17], [5.0, 12.01, 31.16], [5.09, 8.56, 32.23], [5.38, 1.73, 32.27], [0.72, 0.18, 32.33], [3.78, 7.06, 32.65], [3.79, 10.05, 32.65], [0.67, 3.29, 32.33], [3.88, 5.01, 32.69], [0.74, 11.82, 32.07], [0.73, 9.88, 32.45], [3.75, 3.04, 32.7], [0.92, 5.27, 32.49], [3.69, 12.15, 32.8], [3.74, 0.44, 32.71], [0.69, 7.25, 32.65], [2.04, 1.74, 32.55], [2.44, 8.57, 32.61], [5.37, 5.1, 33.82], [5.35, 11.97, 33.68], [2.3, 5.13, 33.78], [2.04, 11.96, 33.66], [5.74, 8.23, 56.71], [2.75, 8.22, 56.76], [2.75, 10.5, 54.9], [5.74, 10.5, 54.85], [5.74, 8.22, 52.54], [2.76, 8.22, 52.55], [2.75, 10.5, 50.52], [5.74, 10.5, 50.52], [5.74, 8.22, 48.41], [2.75, 8.22, 48.41], [2.75, 10.5, 46.3], [5.74, 10.5, 46.3], [5.74, 8.22, 44.19], [2.75, 8.22, 44.19], [2.75, 10.5, 42.08], [5.74, 10.5, 42.08], [5.79, 8.26, 40.01], [2.8, 8.05, 39.87], [2.96, 10.47, 37.61], [5.89, 10.2, 37.7], [5.85, 8.14, 35.72], [2.65, 8.44, 35.37], [5.74, 12.79, 56.71], [2.75, 12.79, 56.76], [2.75, 1.38, 54.9], [5.74, 1.38, 54.85], [5.74, 12.78, 52.54], [2.76, 12.78, 52.55], [2.75, 1.38, 50.52], [5.74, 1.38, 50.52], [5.74, 12.78, 48.41], [2.75, 12.78, 48.41], [2.75, 1.38, 46.3], [5.74, 1.38, 46.3], [5.74, 12.78, 44.19], [2.75, 12.78, 44.19], [2.75, 1.38, 42.08], [5.74, 1.38, 42.08], [5.7, 12.81, 39.99], [2.69, 12.77, 40.04], [2.77, 1.21, 37.95], [5.71, 1.46, 38.1], [0.51, 12.81, 35.62], [3.44, 12.84, 36.18], [5.74, 3.67, 56.71], [2.75, 3.66, 56.76], [2.75, 5.94, 54.9], [5.74, 5.94, 54.85], [5.74, 3.66, 52.54], [2.76, 3.66, 52.55], [2.75, 5.94, 50.52], [5.74, 5.94, 50.52], [5.74, 3.66, 48.41], [2.75, 3.66, 48.41], [2.75, 5.94, 46.3], [5.74, 5.94, 46.3], [5.74, 3.66, 44.19], [2.75, 3.66, 44.19], [2.75, 5.94, 42.08], [5.74, 5.94, 42.08], [5.78, 3.67, 40.03], [2.79, 3.86, 39.9], [2.78, 6.02, 37.86], [5.81, 5.84, 37.52], [5.11, 3.4, 35.94], [1.4, 2.01, 35.08]], "largest_force_eV_per_A": 0.042}, "notes_on_the_results": {"warnings": ["Alone, the slab of NbO₂ has states deep in its gap, as a face that isn't fully reconstructed does. Its bare levels, the dipole and the work may therefore be far from a real surface's, and so may the line-up where the crystals hardly bond.", "The slab of PbSe carries a field, by which its levels are put 0.19 eV lower at the interface than in its middle. The values are less sure for that.", "Spin–orbit coupling may close or invert PbSe's gap, so its edges may be out by a few tenths of an eV.", "The joined cell has next to no gap in r²SCAN, so the offsets depend on how the states there are filled.", "The joined cell has rearranged, moving an atom of Se in PbSe by 2.2 Å, and another search could end elsewhere.", "The comparison with measurements had no search of the whole zone, and took every spin–orbit shift from r²SCAN, so it doesn't test how the edges of PbSe are found here."]}, "run_times": ["structure search with the learned potential PET-MAD and D3 (258 atoms): 1,513 s on 16 vCPUs (AMD EPYC).", "r²SCAN+rVV10 potentials and edges of a bulk crystal in our DFT code, 2 runs (2 to 48 atoms): 4 to 22 s each on 16 vCPUs (AMD EPYC).", "HSE06 band edges of a bulk crystal in our DFT code (48 atoms): 22 s on 60 vCPUs (AMD EPYC).", "HSE06 band edges of a bulk crystal in our DFT code (2 atoms): 6 s on 16 vCPUs (AMD EPYC).", "r²SCAN+rVV10 relaxation of a slab in our DFT code, 2 runs (258 atoms): 1,834 to 2,161 s each on 60 vCPUs (AMD EPYC, Intel Xeon).", "r²SCAN+rVV10 single point of a slab in our DFT code, 2 runs (258 atoms): 269 to 347 s each on 60 vCPUs (Intel Xeon).", "r²SCAN+rVV10 relaxation of a slab in our DFT code, 3 runs (66 to 192 atoms): 238 to 1,221 s each on 16 vCPUs (AMD EPYC, Intel Xeon).", "r²SCAN+rVV10 single point of a slab in our DFT code, 3 runs (66 to 192 atoms): 72 to 150 s each on 16 vCPUs (AMD EPYC).", "HSE06 band edges of NbO₂, at listed points and over the zone, in our DFT code (48 atoms): 81 s on 16 vCPUs (AMD EPYC).", "HSE06 band edges of PbSe, at listed points and over the zone, in our DFT code (2 atoms): 9 s on 16 vCPUs (Intel Xeon).", "HSE06 band edges of PbSe over the zone, without and with spin–orbit coupling, each started from r²SCAN, in our DFT code (2 atoms): 41 s on 16 vCPUs (Intel Xeon)."]}